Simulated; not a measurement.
{"series": "Mn clusters on Ru(0001), with a full layer of H in fcc hollows", "what_changes": "the number of atoms", "about": "These values are gathered from the members' own records, and the series may have further members that aren't given here. A pair of members is compared in the methods that have both. The methods disagree on it if two put it in opposite orders, each by more than any stated margin, and it's otherwise too close to tell if one is within that margin. Signs are counted likewise. A percentage is null where the mean size is within the margin. Agreement between methods doesn't show that they're right.", "quantities": [{"quantity": "heaped less flat, for the whole cluster (positive if flat is lower), in eV", "methods_and_checks": ["Slab DFT in our DFT code, on the lowest flat and heaped clusters that a search with learned potentials and DFT found. Each semilocal method relaxed those, and any hybrid's or VASP's values are single points. A positive binding is a gain. One that breaks or much stretches a bond of the slab counts as reacted, and is used only where no other was found, or where most clusters react. A cluster is heaped if an atom sits on top of others, or stands over 1.2 Å above one and clearly further from the slab, so an upright one counts. Any other is called flat, and can be tilted, puckered or even three-dimensional. Either may be a saddle. This method missed our own marks against measurements. In r²SCAN+rVV10, dimers' binding on metals had a median error of 47% (0.09 eV; always guessing the measured median gives 34%), too strong in 6 of 14, with the right sign in 10 of 11 changes over 0.1 eV. Lone atoms' binding, nearly all on metals, had a median error of 26% (0.53 eV; always guessing the measured median gives 15%), too strong in 21 of 26, with the right sign in 48 of 62 changes over 0.1 eV. Whether the flat cluster of six is the lower gave the observed wetting in 50 of 59 pairs, and wrongly said 'wets' in 9 and 'does not wet' in 0, while guessing that metals alone are wetted gets 50. No nitride, silica or passivated face was among these. The search can miss a form's lowest cluster, and the slab, its mesh or a sheet's cell can be too small. A search of twice the effort from another seed, on 25 random pairs whose surface mostly stays intact, ended over 0.1 eV lower for 8 of 129 structures and as much higher for 1 (by at most 1.2 eV, or 11% of that one's binding against free atoms). It found 6 forms that the first hadn't, and missed 3. With a denser mesh (and a metal one layer thicker) or a wider sheet, the binding per atom of 12 clusters of four against free atoms moved by at most 0.09 eV (2%). Heaped less flat moved by at most 0.11 eV (10% of its mean size), but for one case whose new search missed the lowest heap, by 2.0 eV."], "members": [{"member": "2 atoms", "note": "A reacted structure lies 0.9 eV lower in r²SCAN+rVV10. Its own record lists doubts.", "r²SCAN+rVV10": 1.59, "RPBE": 1.14, "PBEsol": 1.89}, {"member": "3 atoms", "note": "A reacted structure lies 1.0 eV lower in r²SCAN+rVV10. Its own record lists doubts.", "r²SCAN+rVV10": 1.49, "RPBE": 1.06}, {"member": "4 atoms", "note": "A reacted structure lies 1.1 eV lower in r²SCAN+rVV10. Its own record lists doubts.", "r²SCAN+rVV10": 1.02, "RPBE": 0.53, "PBEsol": 0.74}, {"member": "5 atoms", "note": "A reacted structure lies 1.8 eV lower in r²SCAN+rVV10. Its own record lists doubts.", "r²SCAN+rVV10": 0.63, "PBEsol": 0.43}, {"member": "6 atoms", "note": "A reacted structure lies 1.9 eV lower in r²SCAN+rVV10. Its own record lists doubts.", "r²SCAN+rVV10": 0.61, "RPBE": 0.04, "PBEsol": 0.09}], "agreement": {"margin": 0.05, "all methods": {"on_each_member's_sign": {"agree": 4, "disagree": 0, "too_close_to_tell": 1}, "on_each_pair's_order": {"agree": 8, "disagree": 0, "too_close_to_tell": 1}}, "RPBE against r²SCAN+rVV10": {"on_each_member's_sign": {"agree": 3, "disagree": 0, "too_close_to_tell": 1}, "on_each_pair's_order": {"agree": 6, "disagree": 0}, "mean_difference": -0.485, "mean_absolute_difference_as_percent_of_the_mean_size": 41.2, "mean_absolute_difference_in_changes_between_members_as_percent_of_their_mean_size": 13.5}, "PBEsol against r²SCAN+rVV10": {"on_each_member's_sign": {"agree": 4, "disagree": 0}, "on_each_pair's_order": {"agree": 5, "disagree": 0, "too_close_to_tell": 1}, "mean_difference": -0.175, "mean_absolute_difference_as_percent_of_the_mean_size": 33.8, "mean_absolute_difference_in_changes_between_members_as_percent_of_their_mean_size": 76.3}}}, {"quantity": "binding of the last atom, against a lone adatom, in eV", "methods_and_checks": ["Slab DFT in our DFT code, on the lowest flat and heaped clusters that a search with learned potentials and DFT found. Each semilocal method relaxed those, and any hybrid's or VASP's values are single points. A positive binding is a gain. One that breaks or much stretches a bond of the slab counts as reacted, and is used only where no other was found, or where most clusters react. A cluster is heaped if an atom sits on top of others, or stands over 1.2 Å above one and clearly further from the slab, so an upright one counts. Any other is called flat, and can be tilted, puckered or even three-dimensional. Either may be a saddle. This method missed our own marks against measurements. In r²SCAN+rVV10, dimers' binding on metals had a median error of 47% (0.09 eV; always guessing the measured median gives 34%), too strong in 6 of 14, with the right sign in 10 of 11 changes over 0.1 eV. Lone atoms' binding, nearly all on metals, had a median error of 26% (0.53 eV; always guessing the measured median gives 15%), too strong in 21 of 26, with the right sign in 48 of 62 changes over 0.1 eV. Whether the flat cluster of six is the lower gave the observed wetting in 50 of 59 pairs, and wrongly said 'wets' in 9 and 'does not wet' in 0, while guessing that metals alone are wetted gets 50. No nitride, silica or passivated face was among these. The search can miss a form's lowest cluster, and the slab, its mesh or a sheet's cell can be too small. A search of twice the effort from another seed, on 25 random pairs whose surface mostly stays intact, ended over 0.1 eV lower for 8 of 129 structures and as much higher for 1 (by at most 1.2 eV, or 11% of that one's binding against free atoms). It found 6 forms that the first hadn't, and missed 3. With a denser mesh (and a metal one layer thicker) or a wider sheet, the binding per atom of 12 clusters of four against free atoms moved by at most 0.09 eV (2%). Heaped less flat moved by at most 0.11 eV (10% of its mean size), but for one case whose new search missed the lowest heap, by 2.0 eV."], "members": [{"member": "2 atoms", "note": "A reacted structure lies 0.9 eV lower in r²SCAN+rVV10. Its own record lists doubts.", "r²SCAN+rVV10": 0.24, "RPBE": 0.3, "PBEsol": 0.4}, {"member": "3 atoms", "note": "A reacted structure lies 1.0 eV lower in r²SCAN+rVV10. Its own record lists doubts.", "r²SCAN+rVV10": 0.69, "RPBE": 0.7, "PBEsol": 0.79}, {"member": "4 atoms", "note": "A reacted structure lies 1.1 eV lower in r²SCAN+rVV10. Its own record lists doubts.", "r²SCAN+rVV10": 0.5, "RPBE": 0.52, "PBEsol": 0.57}, {"member": "5 atoms", "note": "A reacted structure lies 1.8 eV lower in r²SCAN+rVV10. Its own record lists doubts.", "r²SCAN+rVV10": 0.52, "PBEsol": 0.73}, {"member": "6 atoms", "note": "A reacted structure lies 1.9 eV lower in r²SCAN+rVV10. Its own record lists doubts.", "r²SCAN+rVV10": 0.45, "PBEsol": 0.58}], "agreement": {"margin": 0.05, "all methods": {"on_each_member's_sign": {"agree": 5, "disagree": 0}, "on_each_pair's_order": {"agree": 8, "disagree": 0, "too_close_to_tell": 2}}, "PBEsol against r²SCAN+rVV10": {"on_each_member's_sign": {"agree": 5, "disagree": 0}, "on_each_pair's_order": {"agree": 8, "disagree": 0, "too_close_to_tell": 2}, "mean_difference": 0.134, "mean_absolute_difference_as_percent_of_the_mean_size": 27.9, "mean_absolute_difference_in_changes_between_members_as_percent_of_their_mean_size": 35.1}, "RPBE against r²SCAN+rVV10": {"on_each_member's_sign": {"agree": 3, "disagree": 0}, "on_each_pair's_order": {"agree": 3, "disagree": 0}, "mean_difference": 0.03, "mean_absolute_difference_as_percent_of_the_mean_size": 6.3, "mean_absolute_difference_in_changes_between_members_as_percent_of_their_mean_size": 11.1}}}]}